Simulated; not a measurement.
{"formula": "FrAuBr2Cl", "space_group": "I4/mmm", "property": "effective masses", "method": {"name": "r²SCAN+rVV10 without spin–orbit coupling or phonons, as the bare bands' conductivity masses, averaged over each edge's carriers at 300 K", "program": "The DFT code and BoltzTraP2 26.3.1", "known_error": "We have no test on the edges of a gap that may lie between d levels, whose masses depend strongly on the functional."}, "notes": ["A carrier's mass is the harmonic mean over directions.", "The distance to the next band is the least at one k-point, among the states within 0.1 eV of the edge.", "Spin–orbit coupling on its heavy atoms can change the masses markedly.", "Values are capped at 50 mₑ. A heavier mass is only rough, and the interpolation's noise can make it far too light.", "Coordinates of k are in the reciprocal axes of the conventional cell.", "The remaining notes are on the crystal's structure and ground state.", "Nearly all the compounds of Fr from which the hull is built are copies of like elements' compounds, so a missing competing phase is likelier than usual."], "caution": "The crystal's structure or ground state is in some doubt; see the notes after the results.", "values": {"electron_mass_mₑ": 0.18, "electron_masses_by_direction_mₑ": {"in the ab plane": 0.12, "along c": "over 50"}, "electron_density_of_states_mass_mₑ": 1.5, "effective_density_of_conduction_states_at_300_K_per_cm3": 4.6e+19, "conduction_bottom_at": "near k = (0.49, 0, 0.08)", "distance_to_the_next_conduction_band_eV": 2.71, "hole_mass_mₑ": 0.19, "hole_masses_by_direction_mₑ": {"in the ab plane": 0.13, "along c": 1.5}, "hole_density_of_states_mass_mₑ": 0.83, "effective_density_of_valence_states_at_300_K_per_cm3": 1.9e+19, "valence_top_at": "near k = (0.42, 0, 0.02)", "distance_to_the_next_valence_band_eV": 0.83}, "structure": {"cell": {"a": 7.685, "c": 11.01}, "sites": [["Fr", "4d", 0, 0.5, 0.25], ["Au", "2a", 0, 0, 0], ["Au", "2b", 0, 0, 0.5], ["Br", "8h", 0.2289, 0.2289, 0], ["Cl", "4e", 0, 0, 0.2895]], "relaxed_in": "r²SCAN+rVV10", "starting_structure": "a guess, made by putting other elements into another crystal's structure, with its cell estimated from like compounds, by learned potentials and a fit to DFT's volumes"}, "ground_state": {"method": "r²SCAN+rVV10", "program": "dft", "energy_above_hull_meV_per_atom": 0, "magnetic_order": "none"}, "notes_on_the_results": {"notes": ["Electrons, whose edge lies at a point near k = (0.49, 0, 0.08): 0.12 mₑ in the ab plane and 560 along c, with a harmonic mean of 0.18. Their density-of-states mass, with all bands and valleys, is 1.51 mₑ. At the edge's own wavevector, the next band lies 3.10 eV higher. Among the states within 0.1 eV of the edge, that vertical distance falls to about 2.71 eV.", "The remaining notes are on the crystal's structure and ground state.", "In our tests on compounds of Rh, Ir, Pd, Pt or Au with oxygen or a halogen, so narrow a gap in r²SCAN+rVV10 was typically 45 to 65% narrower than HSE06's, which may itself be too wide."]}, "run_times": {"this_property": ["r²SCAN+rVV10 single point with band energies, 2 runs (10 atoms, 75 k-points): 32 s (bands at 2 k-points) and 39 s (bands at 27 k-points) on 4 vCPUs (Intel Xeon).", "r²SCAN+rVV10 single point with band energies, 5 runs (10 atoms, 75 k-points): from 23 s (bands at 127 k-points) to 58 s (bands at 320 k-points) on 16 vCPUs (Intel Xeon), summing to 3.7 min.", "BoltzTraP2, band interpolation and Boltzmann transport (10 atoms, 2 bands, 635 irreducible k-points): 13 s on 4 vCPUs (Intel Xeon).", "Together these used 65 vCPU-minutes."]}}